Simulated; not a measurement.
{"material": "F-43m CdSe(110) on Pnma SrH₂(011)", "family": "junctions of semiconductors and insulators", "design": {"substrate": "SrH2", "film": "CdSe F-43m", "fit": 1}, "method": "One abrupt interface between two stoichiometric slabs in vacuum, at 0 K, with the film strained to the substrate. Indices are on the axes of each space group's standard setting. Each crystal was relaxed beforehand in r²SCAN+rVV10 in VASP. The learned potential PET-MAD ranked its faces and endings, and with D3 chose the arrangement, and but for magnetic metals and some other magnets set the film's thinning and inner displacements and each slab's far face, which DFT holds as they are. r²SCAN+rVV10 in our DFT code (PAW, 480 eV, dipole correction) relaxed up to 6 Å on each side of the interface, and the same atoms of each slab alone, for up to three pairs of endings. The values are those of the pair with the highest work of separation less the cost of its two cuts, which is the potential's less what the bare slabs gain in DFT. Band edges are those of the unstrained bulk crystals in HSE06, plus any spin–orbit shift from r²SCAN in VASP, lined up by the atoms' potentials in each slab's middle, and followed to the interface along any field there.", "check_against_measurements": {"summary": "The valence offsets were compared with published measurements on 103 pairs, whatever face was measured, and the conduction offsets on 40, many of them derived from measured gaps. They were 0.91 and 0.93 eV off (root mean square). Half of the valence offsets were within 0.38 eV, but 19 missed by over 1 eV, and the worst by 3.9 eV. Sorted afterwards, those with a face that is said to be made neutral by a partly filled plane, or with a warning of a field, did no better than predicting no change, and those with a gap of over 6 eV were about 1.2 eV off. The work and the dipole are unchecked. About a fifth of the library was added after this comparison: most of its magnets, ordered alloys and semimetals, every crystal of over 24 atoms, and those with Pr, Nd or a noble gas.", "properties": {"valence offset": {"bar": "missed, with a mean error in a change of 0.92 eV, against a bar of 0.35 and 1.76 for predicting no change", "least_change_taken_as_resolved": "0.95 eV"}, "conduction offset": {"bar": "missed, with a mean error in a change of 0.70 eV, against a bar of 0.35 and 1.42 for predicting no change", "least_change_taken_as_resolved": "0.95 eV"}}}, "known_limit": "Our DFT code often warns that a k-mesh, which is shifted off Γ, lacks the crystal's symmetry. For 107 bulk crystals with that warning, the HSE06 gaps were within 0.1 eV of VASP's. Its effect on the slabs is untested.", "warnings": ["Nothing tests how far the two crystals would react in time, or whether this interface could be grown. Other faces, endings or oxygen contents can give very different values."], "caution": "Some of these results are doubtful; see the notes after them.", "substrate": {"formula": "SrH2", "space_group": "Pnma", "lattice_lengths_A": [6.319, 3.831, 7.287], "face": "(011)", "cells_in_the_ending": 1, "outer_planes_before_relaxing": "H₂, Sr₂H₂ at 0.9 Å, Sr₂H₂ at 2.0 Å, H₂ at 2.9 Å", "on_the_relaxed_bare_face": "each element's outermost atom lies at a depth of 0.0 Å for H and 0.7 Å for Sr", "hse06_gap_eV": 4.21, "r2scan_rvv10_gap_without_spin_orbit_coupling_eV": 3.66, "spin_orbit_coupling_included": true, "bare_ionisation_energy_eV": 5.58, "bare_electron_affinity_eV": 1.36}, "film": {"formula": "CdSe", "space_group": "F-43m", "lattice_lengths_A": [6.111, 6.111, 6.111], "face": "(110)", "cells_in_the_ending": 1, "outer_planes_before_relaxing": "CdSe, CdSe at 2.2 Å", "on_the_relaxed_bare_face": "each element's outermost atom lies at a depth of 0.0 Å for Se and 0.8 Å for Cd", "note": "The lattice lengths are the unstrained crystal's, and the bare levels the strained film's.", "hse06_gap_eV": 1.39, "r2scan_rvv10_gap_without_spin_orbit_coupling_eV": 1.01, "spin_orbit_coupling_included": true, "bare_ionisation_energy_eV": 6.18, "bare_electron_affinity_eV": 4.79}, "fit": "2 cells of CdSe(110) on 1 of SrH₂(011), with [001] along [100], in 52.0 Å² and 116 atoms; the film is strained by +3.4% and −4.7% in the plane and −0.1% along its normal", "values": {"valence_offset_eV": 1.05, "conduction_offset_eV": -1.77, "work_of_separation_J_per_m2": 1.18, "shortest_distance_across_A": 1.88, "interface_dipole_eV": 1.65, "alignment": "straddling (type I), with the lower conduction edge in CdSe and the higher valence edge in CdSe"}, "standard_errors": {}, "definitions": {"valence_offset_eV": "The film's valence edge less the substrate's.", "conduction_offset_eV": "The film's conduction edge less the substrate's.", "work_of_separation_J_per_m2": "The energy to part the interface into two relaxed slabs, with the film still strained.", "shortest_distance_across_A": "The shortest distance between an atom of the substrate and one of the film.", "interface_dipole_eV": "How far joining raises the film's levels against the substrate's, from where a common vacuum level puts them."}, "search": ["the learned potential PET-MAD, with D3's dispersion, relaxed 32 placings, and has a work of separation of 1.20 J/m² for this one", "SrH₂ ends, before relaxing and in one cell of its face, in H₂, Sr₂H₂ at 0.9 Å, Sr₂H₂ at 2.0 Å, H₂ at 2.9 Å", "CdSe ends, before relaxing and in one cell of its face, in CdSe, CdSe at 2.2 Å"], "other_endings": [], "bonding": "shortest distance across 1.88 Å (Cd–H, the film's atom first); contacts within 1.17 times their covalent radii and 0.7 Å of both atoms' shortest: Cd–H 3.8 per nm² at 1.88–1.90 Å, Se–Sr 11.5 per nm² at 3.07–3.42 Å", "structure": {"cell_A": [[6.319, 0.0, 0.0], [0.0, 8.232, 0.0], [0.0, 0.0, 56.0]], "symbols": "H H H H Sr Sr Sr Sr H H H H H H H H Sr Sr Sr Sr H H H H H H H H Sr Sr Sr Sr H H H H H H H H Sr Sr Sr Sr H H H H H H H H Sr Sr Sr Sr H H H H H H H H Sr Sr Sr Sr H H H H Cd Se Cd Se Cd Se Cd Se Cd Se Cd Se Cd Se Cd Se Cd Se Cd Se Cd Se Cd Se Cd Se Cd Se Cd Se Cd Se Cd Se Cd Se Cd Se Cd Se Cd Se Cd Se", "substrate_atoms": 72, "positions_from_the_learned_potential_A": [[5.84, 2.38, 6.85], [3.64, 6.49, 6.85], [0.97, 4.77, 7.36], [2.19, 0.65, 7.36], [4.6, 0.45, 7.58], [4.88, 4.57, 7.58], [1.48, 2.67, 8.43], [1.68, 6.79, 8.43], [5.6, 6.67, 8.55], [3.88, 2.55, 8.56], [0.04, 0.95, 9.52], [3.12, 5.06, 9.51], [6.1, 4.12, 9.94], [3.38, 0.0, 9.94], [0.97, 6.63, 10.78], [2.19, 2.52, 10.78], [4.62, 2.26, 10.9], [4.86, 6.38, 10.9], [1.65, 4.6, 11.86], [1.51, 0.49, 11.86], [5.4, 0.22, 12.0], [4.08, 4.34, 12.0], [0.17, 2.73, 12.84], [2.99, 6.85, 12.84], [6.15, 5.92, 13.33], [3.33, 1.8, 13.33], [0.92, 0.2, 14.17], [2.24, 4.31, 14.17], [4.67, 4.04, 14.31], [4.81, 8.16, 14.31], [1.65, 6.39, 15.25], [1.51, 2.27, 15.25], [5.4, 2.0, 15.39], [4.08, 6.12, 15.39], [0.17, 4.51, 16.23], [2.99, 0.4, 16.23], [6.15, 7.7, 16.72], [3.33, 3.59, 16.72], [0.92, 1.98, 17.57], [2.24, 6.1, 17.57], [4.67, 5.83, 17.71], [4.81, 1.71, 17.71], [1.65, 8.17, 18.64], [1.51, 4.05, 18.64], [5.4, 3.79, 18.78], [4.08, 7.9, 18.78], [0.17, 6.3, 19.62], [2.99, 2.18, 19.62], [6.15, 1.25, 20.11], [3.33, 5.37, 20.11], [0.92, 3.77, 20.97], [2.24, 7.91, 20.94], [4.67, 7.65, 21.1], [4.8, 3.52, 21.09], [1.64, 1.74, 22.07], [1.52, 5.87, 22.02], [5.4, 5.6, 22.14], [4.07, 1.5, 22.18], [0.19, 8.11, 22.96], [3.03, 3.99, 23.07], [6.1, 3.11, 23.6], [3.29, 7.21, 23.42], [0.91, 5.53, 24.31], [3.32, 0.5, 26.42], [4.62, 1.23, 24.51], [4.8, 5.35, 24.44], [1.67, 3.62, 25.59], [1.45, 7.58, 25.42], [5.38, 7.43, 25.29], [4.05, 3.34, 25.78], [2.17, 1.54, 24.39], [3.12, 5.89, 26.12], [5.11, 3.3, 48.37], [0.1, 5.35, 49.15], [1.48, 5.35, 46.94], [3.12, 3.3, 46.73], [4.68, 3.29, 44.59], [0.0, 5.34, 44.69], [1.47, 5.33, 42.49], [3.11, 3.27, 42.49], [4.63, 3.27, 40.34], [6.27, 5.33, 40.34], [1.47, 5.33, 38.18], [3.11, 3.27, 38.18], [4.63, 3.27, 36.02], [6.27, 5.33, 36.02], [1.47, 5.33, 33.86], [3.11, 3.27, 33.86], [4.64, 3.27, 31.73], [6.25, 5.34, 31.73], [1.5, 5.42, 29.65], [3.1, 3.32, 29.55], [4.73, 3.37, 27.57], [0.01, 5.49, 27.45], [5.11, 7.41, 48.37], [0.1, 1.24, 49.15], [1.48, 1.24, 46.94], [3.12, 7.41, 46.73], [4.68, 7.4, 44.59], [0.0, 1.23, 44.69], [1.47, 1.22, 42.49], [3.11, 7.39, 42.49], [4.63, 7.39, 40.34], [6.27, 1.22, 40.34], [1.47, 1.22, 38.18], [3.11, 7.39, 38.18], [4.63, 7.39, 36.02], [6.27, 1.22, 36.02], [1.47, 1.22, 33.86], [3.11, 7.39, 33.86], [4.66, 7.43, 31.75], [6.3, 1.24, 31.67], [1.5, 1.21, 29.51], [3.16, 7.42, 29.57], [4.33, 7.34, 27.17], [0.14, 1.41, 27.25]], "relaxed_positions_A": [[5.84, 2.38, 6.85], [3.64, 6.49, 6.85], [0.97, 4.77, 7.36], [2.19, 0.65, 7.36], [4.6, 0.45, 7.58], [4.88, 4.57, 7.58], [1.48, 2.67, 8.43], [1.68, 6.79, 8.43], [5.6, 6.67, 8.55], [3.88, 2.55, 8.56], [0.04, 0.95, 9.52], [3.12, 5.06, 9.51], [6.1, 4.12, 9.94], [3.38, 0.0, 9.94], [0.97, 6.63, 10.78], [2.19, 2.52, 10.78], [4.62, 2.26, 10.9], [4.86, 6.38, 10.9], [1.65, 4.6, 11.86], [1.51, 0.49, 11.86], [5.4, 0.22, 12.0], [4.08, 4.34, 12.0], [0.17, 2.73, 12.84], [2.99, 6.85, 12.84], [6.15, 5.92, 13.33], [3.33, 1.8, 13.33], [0.92, 0.2, 14.17], [2.24, 4.31, 14.17], [4.67, 4.04, 14.31], [4.81, 8.16, 14.31], [1.65, 6.39, 15.25], [1.51, 2.27, 15.25], [5.4, 2.0, 15.39], [4.08, 6.12, 15.39], [0.17, 4.51, 16.23], [2.99, 0.4, 16.23], [6.15, 7.7, 16.72], [3.33, 3.59, 16.72], [0.92, 1.98, 17.57], [2.24, 6.1, 17.57], [4.67, 5.83, 17.71], [4.81, 1.71, 17.71], [1.65, 8.17, 18.64], [1.51, 4.05, 18.64], [5.4, 3.79, 18.78], [4.08, 7.9, 18.78], [0.17, 6.3, 19.62], [2.99, 2.18, 19.62], [6.15, 1.25, 20.11], [3.33, 5.37, 20.11], [0.92, 3.76, 20.98], [2.24, 7.9, 20.95], [4.67, 7.65, 21.09], [4.8, 3.51, 21.08], [1.64, 1.73, 22.06], [1.52, 5.86, 22.01], [5.4, 5.6, 22.13], [4.07, 1.5, 22.17], [0.17, 8.11, 22.98], [3.02, 3.97, 23.08], [6.12, 3.1, 23.65], [3.3, 7.2, 23.42], [0.91, 5.51, 24.31], [3.32, 0.51, 26.43], [4.62, 1.22, 24.48], [4.8, 5.33, 24.41], [1.65, 3.6, 25.57], [1.45, 7.57, 25.4], [5.37, 7.42, 25.28], [4.05, 3.32, 25.81], [2.17, 1.52, 24.4], [3.13, 5.88, 26.14], [5.13, 3.31, 48.37], [0.12, 5.36, 49.16], [1.5, 5.37, 46.95], [3.14, 3.31, 46.74], [4.7, 3.3, 44.59], [0.02, 5.36, 44.7], [1.49, 5.34, 42.5], [3.13, 3.28, 42.5], [4.65, 3.28, 40.34], [6.29, 5.34, 40.34], [1.49, 5.34, 38.18], [3.13, 3.28, 38.18], [4.65, 3.28, 36.03], [6.29, 5.34, 36.03], [1.49, 5.34, 33.87], [3.13, 3.28, 33.87], [4.64, 3.27, 31.71], [6.26, 5.34, 31.75], [1.49, 5.42, 29.64], [3.09, 3.31, 29.56], [4.75, 3.34, 27.57], [0.0, 5.47, 27.47], [5.13, 7.42, 48.37], [0.12, 1.25, 49.16], [1.5, 1.25, 46.95], [3.14, 7.42, 46.74], [4.7, 7.41, 44.59], [0.02, 1.24, 44.7], [1.49, 1.23, 42.5], [3.13, 7.4, 42.5], [4.65, 7.4, 40.34], [6.29, 1.23, 40.34], [1.49, 1.23, 38.18], [3.13, 7.4, 38.18], [4.65, 7.4, 36.03], [6.29, 1.23, 36.03], [1.49, 1.23, 33.87], [3.13, 7.4, 33.87], [4.67, 7.43, 31.72], [6.31, 1.24, 31.69], [1.5, 1.19, 29.51], [3.18, 7.42, 29.57], [4.35, 7.34, 27.13], [0.14, 1.38, 27.28]], "largest_force_eV_per_A": 0.068}, "notes_on_the_results": {"warnings": ["The joined cell has rearranged, moving an atom of H in SrH₂ by 2.8 Å, and another search could end elsewhere.", "The crystals have begun to react or mix, and the values include that. These atoms have lost at least half of their shortest bonds to their own crystal, and are bonded to the other: 1 H of SrH₂ (from Sr to Cd)."]}, "run_times": ["structure search with the learned potential PET-MAD and D3 (116 atoms): 178 s on 16 vCPUs (Intel Xeon).", "r²SCAN+rVV10 potentials and edges of a bulk crystal in our DFT code, 2 runs (2 to 12 atoms): 6 s each on 16 vCPUs (Intel Xeon).", "HSE06 band edges of a bulk crystal in our DFT code, 2 runs (2 to 12 atoms): 5 to 11 s each on 16 vCPUs (AMD EPYC, Intel Xeon).", "r²SCAN+rVV10 relaxation of a slab in our DFT code, 3 runs (44 to 116 atoms): 33 to 326 s each on 16 vCPUs (AMD EPYC, Intel Xeon).", "r²SCAN+rVV10 single point of a slab in our DFT code, 3 runs (44 to 116 atoms): 36 to 139 s each on 16 vCPUs (AMD EPYC)."]}